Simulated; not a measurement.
{"series": "Ar in conducting carbides, between the sites", "what_changes": "the host", "about": "These values are gathered from the members' own records, and the series may have further members that aren't given here. A pair of members is compared in the methods that have both. The methods disagree on it if two put it in opposite orders, each by more than any stated margin, and it's otherwise too close to tell if one is within that margin. Signs are counted likewise. A percentage is null where the mean size is within the margin. Agreement between methods doesn't show that they're right.", "quantities": [{"quantity": "the static solution energy from the guest's element, in eV", "methods_and_checks": ["The guest's element is taken as Ar gas. Calculated in VASP, in an ideal crystal, at r²SCAN's structures, which began from learned potentials' searches. The other methods are single points. We found no sound measurement for this sort of guest and host, so these values are unchecked."], "members": [{"member": "TiC", "note": "In its lowest form the guest has taken a host atom's site, and pushed that atom out. In the lowest interstitial at least one of the host's atoms has left its own site, which may take a high barrier. The values assume that such an atom stays near, though it may go off altogether and leave the guest with a vacancy. Its own record lists a doubt.", "r²SCAN": 9.39, "r²SCAN+rVV10": 9.32, "PBEsol": 8.84, "RPBE": 9.38}, {"member": "Ti₂AlC", "r²SCAN": 5.82, "r²SCAN+rVV10": 5.66, "PBEsol": 5.5, "RPBE": 6.1}, {"member": "TaC", "note": "In its lowest form the guest has taken a host atom's site, and pushed that atom out. Its own record lists a doubt.", "r²SCAN": 14.19, "r²SCAN+rVV10": 14.11, "PBEsol": 13.93, "RPBE": 14.39}, {"member": "WC", "note": "In its lowest form the guest has taken a host atom's site, and pushed that atom out. Its own record lists a doubt.", "r²SCAN": 16.6, "r²SCAN+rVV10": 16.43, "PBEsol": 15.61, "RPBE": 16.58}], "agreement": {"margin": 0.03, "all methods": {"on_each_member's_sign": {"agree": 4, "disagree": 0}, "on_each_pair's_order": {"agree": 6, "disagree": 0}}, "r²SCAN+rVV10 against r²SCAN": {"on_each_member's_sign": {"agree": 4, "disagree": 0}, "on_each_pair's_order": {"agree": 6, "disagree": 0}, "mean_difference": -0.12, "mean_absolute_difference_as_percent_of_the_mean_size": 1.0, "mean_absolute_difference_in_changes_between_members_as_percent_of_their_mean_size": 1.0}, "PBEsol against r²SCAN": {"on_each_member's_sign": {"agree": 4, "disagree": 0}, "on_each_pair's_order": {"agree": 6, "disagree": 0}, "mean_difference": -0.53, "mean_absolute_difference_as_percent_of_the_mean_size": 4.6, "mean_absolute_difference_in_changes_between_members_as_percent_of_their_mean_size": 6.5}, "RPBE against r²SCAN": {"on_each_member's_sign": {"agree": 4, "disagree": 0}, "on_each_pair's_order": {"agree": 6, "disagree": 0}, "mean_difference": 0.112, "mean_absolute_difference_as_percent_of_the_mean_size": 1.1, "mean_absolute_difference_in_changes_between_members_as_percent_of_their_mean_size": 3.0}}}, {"quantity": "the static migration barrier in the easiest direction, in eV", "methods_and_checks": ["Calculated in VASP, in an ideal crystal, at r²SCAN's structures, which began from learned potentials' searches. The other methods are single points. We found no sound measurement for this sort of guest and host, so these values are unchecked."], "members": [{"member": "TiC", "note": "In its lowest form the guest has taken a host atom's site, and pushed that atom out. In the lowest interstitial at least one of the host's atoms has left its own site, which may take a high barrier. The values assume that such an atom stays near, though it may go off altogether and leave the guest with a vacancy. With vacancies in equilibrium, r²SCAN has at most about 10^-23 of the guests as interstitials at 400 °C. Its own record lists a doubt.", "r²SCAN": 5.52, "r²SCAN+rVV10": 5.7, "PBEsol": 5.1, "RPBE": 4.73}, {"member": "Ti₂AlC", "note": "With vacancies in equilibrium, r²SCAN has at most about 10^-6 of the guests as interstitials at 400 °C. Its own record lists a doubt.", "r²SCAN": 0.61, "r²SCAN+rVV10": 0.65, "PBEsol": 0.68, "RPBE": 0.5}, {"member": "TaC", "note": "In its lowest form the guest has taken a host atom's site, and pushed that atom out. With vacancies in equilibrium, r²SCAN has at most about 10^-32 of the guests as interstitials at 400 °C. Its own record lists a doubt.", "r²SCAN": 3.53, "r²SCAN+rVV10": 3.49, "PBEsol": 3.4, "RPBE": 3.33}, {"member": "WC", "note": "In its lowest form the guest has taken a host atom's site, and pushed that atom out. With vacancies in equilibrium, r²SCAN has at most about 10^-39 of the guests as interstitials at 400 °C. Its own record lists a doubt.", "r²SCAN": 2.97, "r²SCAN+rVV10": 2.98, "PBEsol": 3.11, "RPBE": 2.77}], "agreement": {"margin": 0.03, "all methods": {"on_each_member's_sign": {"agree": 4, "disagree": 0}, "on_each_pair's_order": {"agree": 6, "disagree": 0}}, "r²SCAN+rVV10 against r²SCAN": {"on_each_member's_sign": {"agree": 4, "disagree": 0}, "on_each_pair's_order": {"agree": 6, "disagree": 0}, "mean_difference": 0.0475, "mean_absolute_difference_as_percent_of_the_mean_size": 2.1, "mean_absolute_difference_in_changes_between_members_as_percent_of_their_mean_size": 4.5}, "PBEsol against r²SCAN": {"on_each_member's_sign": {"agree": 4, "disagree": 0}, "on_each_pair's_order": {"agree": 6, "disagree": 0}, "mean_difference": -0.085, "mean_absolute_difference_as_percent_of_the_mean_size": 6.0, "mean_absolute_difference_in_changes_between_members_as_percent_of_their_mean_size": 12.3}, "RPBE against r²SCAN": {"on_each_member's_sign": {"agree": 4, "disagree": 0}, "on_each_pair's_order": {"agree": 6, "disagree": 0}, "mean_difference": -0.325, "mean_absolute_difference_as_percent_of_the_mean_size": 10.3, "mean_absolute_difference_in_changes_between_members_as_percent_of_their_mean_size": 13.3}}}, {"quantity": "log₁₀ of a lone interstitial's diffusivity in m²/s, in the fastest direction at 400 °C, by transition-state theory with the guest's own vibrations", "methods_and_checks": ["Calculated in VASP, in an ideal crystal, at r²SCAN's structures, which began from learned potentials' searches. The other methods are single points. We found no sound measurement for this sort of guest and host, so these values are unchecked."], "members": [{"member": "TiC", "note": "In its lowest form the guest has taken a host atom's site, and pushed that atom out. In the lowest interstitial at least one of the host's atoms has left its own site, which may take a high barrier. The values assume that such an atom stays near, though it may go off altogether and leave the guest with a vacancy. With vacancies in equilibrium, r²SCAN has at most about 10^-23 of the guests as interstitials at 400 °C. Its own record lists a doubt.", "r²SCAN+rVV10": -48.9, "PBEsol": -44.5, "RPBE": -41.6}, {"member": "Ti₂AlC", "note": "With vacancies in equilibrium, r²SCAN has at most about 10^-6 of the guests as interstitials at 400 °C. Its own record lists a doubt.", "r²SCAN": -10.6, "r²SCAN+rVV10": -10.9, "PBEsol": -11.1, "RPBE": -9.7}, {"member": "TaC", "note": "In its lowest form the guest has taken a host atom's site, and pushed that atom out. With vacancies in equilibrium, r²SCAN has at most about 10^-32 of the guests as interstitials at 400 °C. Its own record lists a doubt.", "r²SCAN": -34.1, "r²SCAN+rVV10": -33.9, "PBEsol": -33.2, "RPBE": -32.7}, {"member": "WC", "note": "In its lowest form the guest has taken a host atom's site, and pushed that atom out. With vacancies in equilibrium, r²SCAN has at most about 10^-39 of the guests as interstitials at 400 °C. Its own record lists a doubt.", "r²SCAN": -29.1, "r²SCAN+rVV10": -29.1, "PBEsol": -29.6, "RPBE": -27.3}]}]}